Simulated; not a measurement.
{"material": "Fm-3m Pb(110) on R-3m KLaS₂(10-14)", "family": "metals on semiconductors and insulators", "design": {"substrate": "KLaS2", "film": "Pb", "fit": 1}, "method": "One abrupt interface between two stoichiometric slabs in vacuum, at 0 K, with the film strained to the substrate. Indices are on the axes of each space group's standard setting. Each crystal was relaxed beforehand in r²SCAN+rVV10 in VASP. The learned potential PET-MAD ranked its faces and endings, and with D3 chose the arrangement, and but for magnetic metals and some other magnets set the film's thinning and inner displacements and each slab's far face, which DFT holds as they are. r²SCAN+rVV10 in our DFT code (PAW, 480 eV, dipole correction) relaxed up to 6 Å on each side of the interface, and the same atoms of each slab alone, for up to three pairs of endings. The values are those of the pair with the highest work of separation less the cost of its two cuts, which is the potential's less what the bare slabs gain in DFT. Band edges are those of the unstrained bulk crystals in HSE06, plus any spin–orbit shift from r²SCAN in VASP, lined up by the atoms' potentials in each slab's middle, and followed to the interface along any field there.", "check_against_measurements": {"summary": "The barriers were compared with published measurements on 249 pairs, whatever face was measured and with a pair's two barriers related by its measured gap, and were 0.45 eV off for electrons and 0.53 for holes (root mean square), with the largest misses on wide gaps. Their differences between two substrates under one metal beat predicting none, though for electrons only narrowly without the gaps of over 5 eV, but those between two metals on one substrate didn't: they were 0.44 eV off against 0.38, though 70% of those measured at 0.2 eV or more had the right sign. The works were compared with those of 62 pairs, mostly from liquid drops on ceramics or glass and then raised by 28% (the median by which the solid metals' calculated surface energies exceed their liquids' measured surface tensions), and were 0.76 J/m² too high on average, most of all on nitrides, SiC and diamond, and their differences were worse than predicting none (1.04 against 0.54 J/m²). The dipole is unchecked. Where two metals' barriers were calculated to differ by 0.65 eV or more, the measured difference was typically a third of that, so a ranking of metals is the calculation's, and may not hold in real contacts. The 25 electron barriers that were calculated at 0.6 eV or less, with 1.5 eV or more for holes, were 0.5 eV too low on average. About a fifth of the library was added after this comparison: most of its magnets, ordered alloys and semimetals, every crystal of over 24 atoms, and those with Pr, Nd or a noble gas. Eleven electron barriers with those metals, seven of them Cr's, were then 0.77 eV off, or 0.43 without Cr on BN, which was 2.2 eV too low. Three more were stopped unfinished.", "properties": {"electron barrier": {"bar": "missed, with an error in a change of substrate of 0.63 eV, against a bar of 0.40 and 1.31 for predicting no change", "least_change_taken_as_resolved": "0.65 eV"}, "hole barrier": {"bar": "missed, with an error in a change of substrate of 0.80 eV, against a bar of 0.40 and 1.71 for predicting no change", "least_change_taken_as_resolved": "0.8 eV"}}, "failed": {"a barrier's change between two metals on one substrate": "an error of 0.44 eV, against a bar of 0.40 and 0.38 for predicting no change", "work of separation": "an error in a change of 1.04 J/m², against a bar of 0.45 and 0.54 for predicting no change"}}, "known_limit": "Against measurements of liquid metals on crystals with a gap, this method's works of separation did worse than predicting no change. They are those of ideal, clean faces, and can be many times the measured ones, above all on diamond, SiC and nitrides. Our DFT code often warns that a k-mesh, which is shifted off Γ, lacks the crystal's symmetry. For 107 bulk crystals with that warning, the HSE06 gaps were within 0.1 eV of VASP's. Its effect on the slabs is untested.", "warnings": ["Nothing tests how far the two crystals would react in time, or whether this interface could be grown. Other faces, endings or oxygen contents can give very different values."], "substrate": {"formula": "KLaS2", "space_group": "R-3m", "lattice_lengths_A": [4.272, 4.272, 21.785], "face": "(10-14)", "cells_in_the_ending": 1, "outer_planes_before_relaxing": "KLaS, S at 0.3 Å", "on_the_relaxed_bare_face": "each element's outermost atom lies at a depth of 0.0 Å for S, 0.0 Å for K and 0.2 Å for La", "hse06_gap_eV": 3.45, "r2scan_rvv10_gap_without_spin_orbit_coupling_eV": 2.95, "spin_orbit_coupling_included": true, "bare_ionisation_energy_eV": 5.45, "bare_electron_affinity_eV": 2.01}, "film": {"formula": "Pb", "space_group": "Fm-3m", "lattice_lengths_A": [4.963, 4.963, 4.963], "face": "(110)", "cells_in_the_ending": 1, "outer_planes_before_relaxing": "Pb, Pb at 1.8 Å", "note": "The lattice lengths are the unstrained crystal's, and the bare levels the strained film's.", "bare_work_function_eV": 3.91}, "fit": "9 cells of Pb(110) on 4 of KLaS₂(10-14), with [1-11] along [1-210], in 150.0 Å² and 159 atoms; the film is strained by −0.6% and −3.7% in the plane and +3.4% along its normal", "values": {"electron_barrier_eV": 1.06, "hole_barrier_eV": 2.39, "work_of_separation_J_per_m2": 0.42, "shortest_distance_across_A": 2.9, "interface_dipole_eV": 0.85}, "standard_errors": {}, "definitions": {"electron_barrier_eV": "The substrate's conduction edge less the Fermi level.", "hole_barrier_eV": "The Fermi level less the substrate's valence edge.", "work_of_separation_J_per_m2": "The energy to part the interface into two relaxed slabs, with the film still strained.", "shortest_distance_across_A": "The shortest distance between an atom of the substrate and one of the film.", "interface_dipole_eV": "How far joining raises the film's levels against the substrate's, from where a common vacuum level puts them."}, "search": ["the learned potential PET-MAD, with D3's dispersion, relaxed 32 placings, and has a work of separation of 0.42 J/m² for this one", "KLaS₂ ends, before relaxing and in one cell of its face, in KLaS, S at 0.3 Å"], "other_endings": [], "bonding": "shortest distance across 2.90 Å (Pb–S, the film's atom first); contacts within 1.17 times their covalent radii and 0.7 Å of both atoms' shortest: Pb–S 0.7 per nm² at 2.90 Å, Pb–K 1.3 per nm² at 3.44–3.57 Å, Pb–La 2.7 per nm² at 3.48–3.60 Å", "structure": {"cell_A": [[8.544, 0.0, 0.0], [0.0, 17.557, 0.0], [0.0, 0.0, 43.2]], "symbols": "S K La S S K La S S K La S S K La S S K La S S K La S S K La S S K La S S K La S S K La S S K La S S K La S S K La S S K La S S K La S S K La S S K La S S K La S S K La S S K La S S K La S S K La S S K La S S K La S Pb Pb Pb Pb Pb Pb Pb Pb Pb Pb Pb Pb Pb Pb Pb Pb Pb Pb Pb Pb Pb Pb Pb Pb Pb Pb Pb Pb Pb Pb Pb Pb Pb Pb Pb Pb Pb Pb Pb Pb Pb Pb Pb Pb Pb Pb Pb Pb Pb Pb Pb Pb Pb Pb Pb Pb Pb Pb Pb Pb Pb Pb Pb", "substrate_atoms": 96, "positions_from_the_learned_potential_A": [[0.0, 0.87, 7.12], [2.14, 7.2, 7.17], [2.14, 2.69, 7.36], [8.54, 4.71, 7.4], [2.13, 2.88, 10.16], [8.54, 0.46, 10.27], [8.54, 4.88, 10.26], [2.13, 6.84, 10.42], [0.0, 4.97, 13.17], [2.14, 2.54, 13.32], [2.14, 6.93, 13.32], [0.0, 0.12, 13.48], [2.14, 7.05, 16.23], [0.0, 4.62, 16.39], [0.0, 0.23, 16.39], [2.14, 2.2, 16.54], [8.54, 0.34, 19.28], [2.12, 6.7, 19.41], [2.14, 2.3, 19.45], [8.53, 4.28, 19.6], [2.12, 2.45, 22.32], [8.54, 17.51, 22.39], [0.01, 4.42, 22.45], [2.11, 6.32, 22.55], [0.0, 9.65, 7.12], [2.14, 15.97, 7.17], [2.14, 11.47, 7.36], [8.54, 13.49, 7.4], [2.13, 11.66, 10.16], [8.54, 9.24, 10.27], [8.54, 13.66, 10.26], [2.13, 15.61, 10.42], [0.0, 13.75, 13.17], [2.14, 11.32, 13.32], [2.14, 15.71, 13.32], [0.0, 8.9, 13.48], [2.14, 15.82, 16.23], [0.0, 13.4, 16.39], [0.0, 9.01, 16.39], [2.14, 10.98, 16.54], [0.01, 9.11, 19.31], [2.16, 15.48, 19.43], [2.14, 11.07, 19.44], [0.01, 13.06, 19.61], [2.16, 11.21, 22.3], [0.04, 8.8, 22.64], [8.54, 13.17, 22.47], [2.16, 15.07, 22.61], [4.27, 0.87, 7.12], [6.41, 7.2, 7.17], [6.41, 2.69, 7.36], [4.27, 4.71, 7.4], [6.41, 2.88, 10.16], [4.27, 0.46, 10.27], [4.27, 4.88, 10.26], [6.4, 6.84, 10.42], [4.27, 4.97, 13.17], [6.41, 2.54, 13.32], [6.41, 6.93, 13.32], [4.27, 0.12, 13.48], [6.41, 7.05, 16.23], [4.27, 4.62, 16.39], [4.27, 0.23, 16.39], [6.41, 2.2, 16.54], [4.27, 0.34, 19.31], [6.42, 6.71, 19.43], [6.4, 2.3, 19.44], [4.27, 4.28, 19.6], [6.4, 2.44, 22.33], [4.28, 0.02, 22.56], [4.25, 4.46, 22.46], [6.39, 6.32, 22.6], [4.27, 9.65, 7.12], [6.41, 15.97, 7.17], [6.41, 11.47, 7.36], [4.27, 13.49, 7.4], [6.41, 11.66, 10.16], [4.27, 9.24, 10.27], [4.27, 13.66, 10.26], [6.4, 15.61, 10.42], [4.27, 13.75, 13.17], [6.41, 11.32, 13.32], [6.41, 15.71, 13.32], [4.27, 8.9, 13.48], [6.41, 15.82, 16.23], [4.27, 13.4, 16.39], [4.27, 9.01, 16.39], [6.41, 10.98, 16.54], [4.28, 9.11, 19.28], [6.41, 15.46, 19.43], [6.43, 11.07, 19.44], [4.28, 13.05, 19.6], [6.42, 11.2, 22.3], [4.27, 8.74, 22.4], [4.29, 13.14, 22.44], [6.42, 15.08, 22.58], [6.13, 1.91, 36.08], [6.12, 4.84, 34.52], [6.12, 1.91, 32.66], [6.12, 4.84, 30.87], [6.13, 1.93, 29.05], [6.16, 4.86, 27.15], [6.18, 1.99, 25.42], [0.43, 17.52, 36.08], [0.42, 2.89, 34.52], [0.43, 17.52, 32.66], [0.43, 2.89, 30.87], [0.43, 17.51, 29.04], [0.4, 2.97, 27.2], [0.4, 0.03, 25.81], [3.28, 3.86, 36.08], [3.27, 6.79, 34.52], [3.28, 3.86, 32.66], [3.27, 6.79, 30.87], [3.31, 3.86, 29.0], [3.34, 6.79, 27.18], [3.27, 3.7, 25.69], [6.13, 7.76, 36.08], [6.12, 10.69, 34.52], [6.12, 7.77, 32.66], [6.12, 10.69, 30.87], [6.15, 7.82, 29.02], [6.08, 10.71, 27.14], [6.18, 7.58, 25.42], [0.43, 5.81, 36.08], [0.42, 8.74, 34.52], [0.43, 5.81, 32.66], [0.43, 8.74, 30.87], [0.44, 5.84, 29.03], [0.37, 8.74, 27.14], [0.67, 5.92, 25.54], [3.28, 9.71, 36.08], [3.27, 12.64, 34.52], [3.28, 9.72, 32.66], [3.27, 12.64, 30.87], [3.25, 9.72, 29.0], [3.27, 12.67, 27.08], [3.25, 9.73, 25.66], [6.13, 13.62, 36.08], [6.12, 16.54, 34.52], [6.12, 13.62, 32.66], [6.12, 16.55, 30.87], [6.08, 13.59, 29.01], [6.06, 16.56, 27.2], [6.1, 13.9, 25.4], [0.43, 11.66, 36.08], [0.42, 14.59, 34.52], [0.43, 11.67, 32.66], [0.43, 14.59, 30.87], [0.44, 11.7, 28.99], [0.36, 14.56, 27.13], [0.37, 11.6, 25.61], [3.28, 15.57, 36.08], [3.27, 0.94, 34.52], [3.28, 15.57, 32.66], [3.27, 0.94, 30.87], [3.25, 15.51, 29.06], [3.31, 0.86, 27.21], [3.01, 15.48, 25.36]], "relaxed_positions_A": [[0.0, 0.87, 7.12], [2.14, 7.2, 7.17], [2.14, 2.69, 7.36], [8.54, 4.71, 7.4], [2.13, 2.88, 10.16], [8.54, 0.46, 10.27], [8.54, 4.88, 10.26], [2.13, 6.84, 10.42], [0.0, 4.97, 13.17], [2.14, 2.54, 13.32], [2.14, 6.93, 13.32], [0.0, 0.12, 13.48], [2.14, 7.05, 16.23], [0.0, 4.62, 16.39], [0.0, 0.23, 16.39], [2.14, 2.2, 16.54], [8.54, 0.34, 19.28], [2.12, 6.7, 19.42], [2.14, 2.3, 19.46], [8.52, 4.28, 19.62], [2.12, 2.45, 22.31], [8.53, 17.51, 22.41], [0.01, 4.41, 22.46], [2.11, 6.33, 22.57], [0.0, 9.65, 7.12], [2.14, 15.97, 7.17], [2.14, 11.47, 7.36], [8.54, 13.49, 7.4], [2.13, 11.66, 10.16], [8.54, 9.24, 10.27], [8.54, 13.66, 10.26], [2.13, 15.61, 10.42], [0.0, 13.75, 13.17], [2.14, 11.32, 13.32], [2.14, 15.71, 13.32], [0.0, 8.9, 13.48], [2.14, 15.82, 16.23], [0.0, 13.4, 16.39], [0.0, 9.01, 16.39], [2.14, 10.98, 16.54], [0.01, 9.12, 19.3], [2.15, 15.48, 19.44], [2.13, 11.07, 19.44], [0.01, 13.06, 19.61], [2.16, 11.21, 22.3], [0.04, 8.8, 22.64], [8.54, 13.17, 22.46], [2.17, 15.09, 22.62], [4.27, 0.87, 7.12], [6.41, 7.2, 7.17], [6.41, 2.69, 7.36], [4.27, 4.71, 7.4], [6.41, 2.88, 10.16], [4.27, 0.46, 10.27], [4.27, 4.88, 10.26], [6.4, 6.84, 10.42], [4.27, 4.97, 13.17], [6.41, 2.54, 13.32], [6.41, 6.93, 13.32], [4.27, 0.12, 13.48], [6.41, 7.05, 16.23], [4.27, 4.62, 16.39], [4.27, 0.23, 16.39], [6.41, 2.2, 16.54], [4.27, 0.34, 19.3], [6.42, 6.71, 19.45], [6.4, 2.3, 19.44], [4.28, 4.28, 19.6], [6.4, 2.44, 22.35], [4.27, 0.02, 22.59], [4.23, 4.46, 22.46], [6.39, 6.35, 22.66], [4.27, 9.65, 7.12], [6.41, 15.97, 7.17], [6.41, 11.47, 7.36], [4.27, 13.49, 7.4], [6.41, 11.66, 10.16], [4.27, 9.24, 10.27], [4.27, 13.66, 10.26], [6.4, 15.61, 10.42], [4.27, 13.75, 13.17], [6.41, 11.32, 13.32], [6.41, 15.71, 13.32], [4.27, 8.9, 13.48], [6.41, 15.82, 16.23], [4.27, 13.4, 16.39], [4.27, 9.01, 16.39], [6.41, 10.98, 16.54], [4.27, 9.12, 19.27], [6.4, 15.47, 19.45], [6.42, 11.07, 19.45], [4.28, 13.06, 19.61], [6.42, 11.19, 22.3], [4.26, 8.74, 22.4], [4.28, 13.12, 22.45], [6.41, 15.06, 22.66], [6.12, 1.92, 36.09], [6.11, 4.84, 34.52], [6.12, 1.92, 32.66], [6.12, 4.85, 30.87], [6.14, 1.91, 29.06], [6.17, 4.87, 27.16], [6.19, 1.99, 25.43], [0.43, 17.52, 36.09], [0.42, 2.89, 34.52], [0.42, 17.52, 32.66], [0.42, 2.89, 30.87], [0.43, 17.52, 29.02], [0.39, 2.99, 27.15], [0.41, 0.05, 25.82], [3.27, 3.87, 36.09], [3.27, 6.79, 34.52], [3.27, 3.87, 32.66], [3.27, 6.8, 30.87], [3.34, 3.86, 29.0], [3.35, 6.76, 27.19], [3.3, 3.74, 25.73], [6.12, 7.77, 36.09], [6.11, 10.7, 34.52], [6.12, 7.77, 32.66], [6.12, 10.7, 30.87], [6.18, 7.82, 29.07], [6.1, 10.71, 27.17], [6.18, 7.57, 25.4], [0.43, 5.82, 36.09], [0.42, 8.75, 34.52], [0.42, 5.82, 32.66], [0.42, 8.75, 30.87], [0.43, 5.81, 29.02], [0.38, 8.76, 27.1], [0.69, 5.92, 25.56], [3.27, 9.72, 36.09], [3.27, 12.65, 34.52], [3.27, 9.72, 32.66], [3.27, 12.65, 30.87], [3.22, 9.73, 28.98], [3.26, 12.63, 27.03], [3.25, 9.72, 25.68], [6.12, 13.62, 36.09], [6.11, 16.55, 34.52], [6.12, 13.62, 32.66], [6.12, 16.55, 30.87], [6.05, 13.58, 29.06], [6.07, 16.55, 27.2], [6.13, 13.83, 25.46], [0.43, 11.67, 36.09], [0.42, 14.6, 34.52], [0.42, 11.67, 32.66], [0.42, 14.6, 30.87], [0.45, 11.72, 28.96], [0.37, 14.57, 27.13], [0.36, 11.63, 25.62], [3.27, 15.57, 36.09], [3.27, 0.94, 34.52], [3.27, 15.57, 32.66], [3.27, 0.94, 30.87], [3.26, 15.54, 29.07], [3.32, 0.86, 27.17], [2.99, 15.48, 25.37]], "largest_force_eV_per_A": 0.066}, "run_times": ["structure search with the learned potential PET-MAD and D3 (159 atoms): 115 s on 16 vCPUs (AMD EPYC).", "r²SCAN+rVV10 potentials and edges of a bulk crystal in our DFT code (4 atoms): 7 s on 16 vCPUs (AMD EPYC).", "HSE06 band edges of a bulk crystal in our DFT code (4 atoms): 8 s on 16 vCPUs (AMD EPYC).", "r²SCAN+rVV10 relaxation of a slab in our DFT code, 3 runs (63 to 159 atoms): 62 to 693 s each on 16 vCPUs (Intel Xeon).", "r²SCAN+rVV10 single point of a slab in our DFT code, 3 runs (63 to 159 atoms): 49 to 311 s each on 16 vCPUs (Intel Xeon)."]}